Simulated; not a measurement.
{"series": "Reactions of WOF4 in the gas: addition at W–O", "what_changes": "the other molecule", "about": "These values are gathered from the members' own records, and the series may have further members that aren't given here. A pair of members is compared in the methods that have both. The methods disagree on it if two put it in opposite orders, each by more than any stated margin, and it's otherwise too close to tell if one is within that margin. Signs are counted likewise. A percentage is null where the mean size is within the margin. Agreement between methods doesn't show that they're right.", "quantities": [{"quantity": "the reaction's enthalpy at 298 K, in kJ/mol", "methods_and_checks": ["Single points in def2-TZVPD in PySCF, on ωB97X-D3(BJ) structures (or in a few cases ωB97X-V's) that the learned potential OrbMol-v2 proposed, with harmonic thermal terms. Each is one reaction of free molecules in the gas, which was listed by rule, and the pair may react faster in another way. Against measurements on small molecules, ωB97M-V missed three of our five marks. Its reaction enthalpies are off by 7 kJ/mol on average (8%) in 27 cases with no transition metal, which passed, and by 20 (24%) in 14 with one, which missed. Its 16 rates of abstraction are off threefold on average, which passed. Its 12 other rates are off twentyfold, and their changes between like cases by 106%, which missed. The worst are its only two of transition metals: Ti(NMe2)4 with NH3 is ten million times too slow, for no known reason, and Fe(CO)4 with H2, which changes spin, 20,000 times too fast. Its 20 activation energies are off by 7 kJ/mol (42%), which missed. In that order CCSD(T), which lacks that Ti case, is off by 6%, 16%, elevenfold, eightfold and 21%. Four more cases have no calculated rate. Nearly all the rates are of silanes and germanes, and none is of Mo, W, Ru, Rh or Ir, nor of an exchange between centres, a silylation, an addition to an oxo or a transfer of O."], "members": [{"member": "WOF4 + BCl3 → W(BCl2O)ClF4", "note": "Its own record has doubts.", "ωB97M-V": -49.1, "PW6B95-D3(BJ)": -58.2, "PBE0-D3(BJ)": -55.9, "r²SCAN-D4": -67.4}, {"member": "WOF4 + BH3 → WH(BH2O)F4", "note": "Its own record has doubts.", "ωB97M-V": -24.8, "PW6B95-D3(BJ)": -28.0, "PBE0-D3(BJ)": -27.2, "r²SCAN-D4": -28.0}, {"member": "WOF4 + CH3OH → W(CH3O)(OH)F4", "note": "Its own record has doubts.", "ωB97M-V": -53.0, "PW6B95-D3(BJ)": -56.7, "PBE0-D3(BJ)": -55.7, "r²SCAN-D4": -67.5}, {"member": "WOF4 + H2 → WH(OH)F4", "note": "Its own record has doubts.", "ωB97M-V": 102.0, "PW6B95-D3(BJ)": 105.9, "PBE0-D3(BJ)": 100.0, "r²SCAN-D4": 107.7}, {"member": "WOF4 + H2O → W(OH)2F4", "note": "Its own record has doubts.", "ωB97M-V": -21.3, "PW6B95-D3(BJ)": -21.5, "PBE0-D3(BJ)": -21.7, "r²SCAN-D4": -33.9}, {"member": "WOF4 + H2S → W(OH)(SH)F4", "note": "Its own record has doubts.", "ωB97M-V": 34.6, "PW6B95-D3(BJ)": 25.0, "PBE0-D3(BJ)": 21.6, "r²SCAN-D4": 16.1}, {"member": "WOF4 + HBr → W(OH)BrF4", "note": "Its own record has doubts.", "ωB97M-V": 6.0, "PW6B95-D3(BJ)": -2.0, "PBE0-D3(BJ)": -4.2, "r²SCAN-D4": -12.2}, {"member": "WOF4 + HCOOH → W(HCOO)(OH)F4", "note": "Its own record has doubts. ", "ωB97M-V": 7.6, "PW6B95-D3(BJ)": 4.0, "PBE0-D3(BJ)": 6.1, "r²SCAN-D4": -5.6}, {"member": "WOF4 + HCl → W(OH)ClF4", "note": "Its own record has doubts.", "ωB97M-V": 0.2, "PW6B95-D3(BJ)": -5.8, "PBE0-D3(BJ)": -7.7, "r²SCAN-D4": -17.2}, {"member": "WOF4 + HF → W(OH)F5", "note": "Its own record has doubts.", "ωB97M-V": -42.7, "PW6B95-D3(BJ)": -41.2, "PBE0-D3(BJ)": -40.7, "r²SCAN-D4": -58.0}, {"member": "WOF4 + HI → W(OH)F4I", "note": "Its own record has doubts.", "ωB97M-V": 22.6, "PW6B95-D3(BJ)": 11.0, "PBE0-D3(BJ)": 8.6, "r²SCAN-D4": 2.8}, {"member": "WOF4 + N2H4 → W(NH2NH)(OH)F4", "note": "Its own record has doubts.", "ωB97M-V": -33.9, "PW6B95-D3(BJ)": -36.9, "PBE0-D3(BJ)": -36.3, "r²SCAN-D4": -44.6}, {"member": "WOF4 + NH3 → W(NH2)(OH)F4", "note": "Its own record has doubts.", "ωB97M-V": 5.5, "PW6B95-D3(BJ)": 4.5, "PBE0-D3(BJ)": 2.8, "r²SCAN-D4": -3.1}, {"member": "WOF4 + Si2H6 → W(SiH3O)(SiH3)F4", "note": "Its own record has doubts.", "ωB97M-V": -0.9, "PW6B95-D3(BJ)": 2.4, "PBE0-D3(BJ)": 12.8, "r²SCAN-D4": 11.9}, {"member": "WOF4 + SiCl(CH3)3 → W(Si(CH3)3(O))ClF4", "note": "Its own record has doubts.", "ωB97M-V": -43.5, "PW6B95-D3(BJ)": -51.9, "PBE0-D3(BJ)": -48.0, "r²SCAN-D4": -58.0}, {"member": "WOF4 + SiH2Cl2 → W(SiH2ClO)ClF4", "note": "Its own record has doubts.", "ωB97M-V": -28.8, "PW6B95-D3(BJ)": -35.6, "PBE0-D3(BJ)": -32.3, "r²SCAN-D4": -44.5}, {"member": "WOF4 + SiH3N(CH3)2 → W(N(CH3)2)(SiH3O)F4", "note": "Its own record has doubts.", "ωB97M-V": -75.8, "PW6B95-D3(BJ)": -84.5, "PBE0-D3(BJ)": -78.9, "r²SCAN-D4": -90.5}, {"member": "WOF4 + SiH4 → W(SiH3)(OH)F4", "note": "Its own record has doubts.", "ωB97M-V": 99.2, "PW6B95-D3(BJ)": 96.4, "PBE0-D3(BJ)": 94.1, "r²SCAN-D4": 103.9}, {"member": "WOF4 + SiH4 → WH(SiH3O)F4", "note": "Its own record has doubts.", "ωB97M-V": 9.4, "PW6B95-D3(BJ)": 12.0, "PBE0-D3(BJ)": 14.3, "r²SCAN-D4": 12.9}], "agreement": {"margin": 4.0, "all methods": {"on_each_member's_sign": {"agree": 13, "disagree": 2, "too_close_to_tell": 4}, "on_each_pair's_order": {"agree": 149, "disagree": 6, "too_close_to_tell": 16}}, "PW6B95-D3(BJ) against ωB97M-V": {"on_each_member's_sign": {"agree": 15, "disagree": 0, "too_close_to_tell": 4}, "on_each_pair's_order": {"agree": 153, "disagree": 1, "too_close_to_tell": 17}, "mean_difference": -3.92, "mean_absolute_difference_as_percent_of_the_mean_size": 14.7, "mean_absolute_difference_in_changes_between_members_as_percent_of_their_mean_size": 10.7}, "PBE0-D3(BJ) against ωB97M-V": {"on_each_member's_sign": {"agree": 15, "disagree": 1, "too_close_to_tell": 3}, "on_each_pair's_order": {"agree": 150, "disagree": 5, "too_close_to_tell": 16}, "mean_difference": -3.24, "mean_absolute_difference_as_percent_of_the_mean_size": 15.6, "mean_absolute_difference_in_changes_between_members_as_percent_of_their_mean_size": 12.9}, "r²SCAN-D4 against ωB97M-V": {"on_each_member's_sign": {"agree": 13, "disagree": 2, "too_close_to_tell": 4}, "on_each_pair's_order": {"agree": 151, "disagree": 5, "too_close_to_tell": 15}, "mean_difference": -9.92, "mean_absolute_difference_as_percent_of_the_mean_size": 36.6, "mean_absolute_difference_in_changes_between_members_as_percent_of_their_mean_size": 20.3}}}, {"quantity": "the enthalpy of the fastest path's highest saddle over the free reactants at 298 K, in kJ/mol", "methods_and_checks": ["Single points in def2-TZVPD in PySCF, on ωB97X-D3(BJ) structures (or in a few cases ωB97X-V's) that the learned potential OrbMol-v2 proposed, with harmonic thermal terms. Each is one reaction of free molecules in the gas, which was listed by rule, and the pair may react faster in another way. Against measurements on small molecules, ωB97M-V missed three of our five marks. Its reaction enthalpies are off by 7 kJ/mol on average (8%) in 27 cases with no transition metal, which passed, and by 20 (24%) in 14 with one, which missed. Its 16 rates of abstraction are off threefold on average, which passed. Its 12 other rates are off twentyfold, and their changes between like cases by 106%, which missed. The worst are its only two of transition metals: Ti(NMe2)4 with NH3 is ten million times too slow, for no known reason, and Fe(CO)4 with H2, which changes spin, 20,000 times too fast. Its 20 activation energies are off by 7 kJ/mol (42%), which missed. In that order CCSD(T), which lacks that Ti case, is off by 6%, 16%, elevenfold, eightfold and 21%. Four more cases have no calculated rate. Nearly all the rates are of silanes and germanes, and none is of Mo, W, Ru, Rh or Ir, nor of an exchange between centres, a silylation, an addition to an oxo or a transfer of O."], "members": [{"member": "WOF4 + BCl3 → W(BCl2O)ClF4", "note": "Its own record has doubts.", "ωB97M-V": 49.5, "PW6B95-D3(BJ)": 49.6, "PBE0-D3(BJ)": 50.9, "r²SCAN-D4": 46.4}, {"member": "WOF4 + BH3 → WH(BH2O)F4", "note": "Its own record has doubts.", "ωB97M-V": 1.1, "PW6B95-D3(BJ)": -5.2, "PBE0-D3(BJ)": -6.5, "r²SCAN-D4": -10.6}, {"member": "WOF4 + CH3OH → W(CH3O)(OH)F4", "note": "Its own record has doubts.", "ωB97M-V": 46.6, "PW6B95-D3(BJ)": 44.2, "PBE0-D3(BJ)": 39.5, "r²SCAN-D4": 25.8}, {"member": "WOF4 + H2 → WH(OH)F4", "note": "Its own record has doubts.", "ωB97M-V": 194.4, "PW6B95-D3(BJ)": 194.7, "PBE0-D3(BJ)": 182.1, "r²SCAN-D4": 181.2}, {"member": "WOF4 + H2O → W(OH)2F4", "note": "Its own record has doubts.", "ωB97M-V": 66.7, "PW6B95-D3(BJ)": 66.0, "PBE0-D3(BJ)": 60.6, "r²SCAN-D4": 48.1}, {"member": "WOF4 + H2S → W(OH)(SH)F4", "note": "Its own record has doubts.", "ωB97M-V": 108.7, "PW6B95-D3(BJ)": 103.3, "PBE0-D3(BJ)": 91.7, "r²SCAN-D4": 84.4}, {"member": "WOF4 + HBr → W(OH)BrF4", "note": "Its own record has doubts.", "ωB97M-V": 86.3, "PW6B95-D3(BJ)": 79.4, "PBE0-D3(BJ)": 71.4, "r²SCAN-D4": 61.7}, {"member": "WOF4 + HCl → W(OH)ClF4", "note": "Its own record has doubts.", "ωB97M-V": 82.8, "PW6B95-D3(BJ)": 78.3, "PBE0-D3(BJ)": 69.7, "r²SCAN-D4": 58.3}, {"member": "WOF4 + HF → W(OH)F5", "note": "Its own record has doubts.", "ωB97M-V": 59.0, "PW6B95-D3(BJ)": 60.2, "PBE0-D3(BJ)": 55.3, "r²SCAN-D4": 37.5}, {"member": "WOF4 + HI → W(OH)F4I", "note": "Its own record has doubts.", "ωB97M-V": 101.3, "PW6B95-D3(BJ)": 90.3, "PBE0-D3(BJ)": 83.0, "r²SCAN-D4": 74.8}, {"member": "WOF4 + N2H4 → W(NH2NH)(OH)F4", "note": "Its own record has doubts.", "ωB97M-V": 41.0, "PW6B95-D3(BJ)": 33.2, "PBE0-D3(BJ)": 29.6, "r²SCAN-D4": 17.9}, {"member": "WOF4 + NH3 → W(NH2)(OH)F4", "note": "Its own record has doubts.", "ωB97M-V": 104.9, "PW6B95-D3(BJ)": 108.1, "PBE0-D3(BJ)": 99.1, "r²SCAN-D4": 93.3}, {"member": "WOF4 + Si2H6 → W(SiH3O)(SiH3)F4", "note": "Its own record has doubts.", "ωB97M-V": 157.5, "PW6B95-D3(BJ)": 146.3, "PBE0-D3(BJ)": 152.9, "r²SCAN-D4": 152.2}, {"member": "WOF4 + SiCl(CH3)3 → W(Si(CH3)3(O))ClF4", "note": "Its own record has doubts.", "ωB97M-V": 79.9, "PW6B95-D3(BJ)": 74.5, "PBE0-D3(BJ)": 79.0, "r²SCAN-D4": 73.0}, {"member": "WOF4 + SiH2Cl2 → W(SiH2ClO)ClF4", "note": "Its own record has doubts.", "ωB97M-V": 76.3, "PW6B95-D3(BJ)": 68.4, "PBE0-D3(BJ)": 71.0, "r²SCAN-D4": 64.3}, {"member": "WOF4 + SiH3N(CH3)2 → W(N(CH3)2)(SiH3O)F4", "note": "Its own record has doubts.", "ωB97M-V": 14.5, "PW6B95-D3(BJ)": 14.6, "PBE0-D3(BJ)": 18.8, "r²SCAN-D4": 9.0}, {"member": "WOF4 + SiH4 → W(SiH3)(OH)F4", "note": "Its own record has doubts.", "ωB97M-V": 209.7, "PW6B95-D3(BJ)": 202.9, "PBE0-D3(BJ)": 191.1, "r²SCAN-D4": 190.3}, {"member": "WOF4 + SiH4 → WH(SiH3O)F4", "note": "Its own record has doubts.", "ωB97M-V": 106.3, "PW6B95-D3(BJ)": 100.9, "PBE0-D3(BJ)": 100.3, "r²SCAN-D4": 97.3}], "agreement": {"margin": 4.0, "all methods": {"on_each_member's_sign": {"agree": 17, "disagree": 0, "too_close_to_tell": 1}, "on_each_pair's_order": {"agree": 138, "disagree": 3, "too_close_to_tell": 12}}, "PW6B95-D3(BJ) against ωB97M-V": {"on_each_member's_sign": {"agree": 17, "disagree": 0, "too_close_to_tell": 1}, "on_each_pair's_order": {"agree": 144, "disagree": 0, "too_close_to_tell": 9}, "mean_difference": -4.27, "mean_absolute_difference_as_percent_of_the_mean_size": 5.5, "mean_absolute_difference_in_changes_between_members_as_percent_of_their_mean_size": 7.9}, "PBE0-D3(BJ) against ωB97M-V": {"on_each_member's_sign": {"agree": 17, "disagree": 0, "too_close_to_tell": 1}, "on_each_pair's_order": {"agree": 141, "disagree": 1, "too_close_to_tell": 11}, "mean_difference": -8.17, "mean_absolute_difference_as_percent_of_the_mean_size": 10.0, "mean_absolute_difference_in_changes_between_members_as_percent_of_their_mean_size": 12.4}, "r²SCAN-D4 against ωB97M-V": {"on_each_member's_sign": {"agree": 17, "disagree": 0, "too_close_to_tell": 1}, "on_each_pair's_order": {"agree": 139, "disagree": 3, "too_close_to_tell": 11}, "mean_difference": -15.6, "mean_absolute_difference_as_percent_of_the_mean_size": 17.7, "mean_absolute_difference_in_changes_between_members_as_percent_of_their_mean_size": 14.7}}}]}